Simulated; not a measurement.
{"series": "Ordered monolayers: R = pentafluorophenyl; bare RuAl(110); 3.99 molecules per nm²", "what_changes": "the head", "about": "These values are gathered from the members' own records, and the series may have further members that aren't given here. A pair of members is compared in the methods that have both. The methods disagree on it if two put it in opposite orders, each by more than any stated margin, and it's otherwise too close to tell if one is within that margin. Signs are counted likewise. A percentage is null where the mean size is within the margin. Agreement between methods doesn't show that they're right.", "quantities": [{"quantity": "the energy of the equation, per molecule, in eV", "methods_and_checks": ["Plane-wave PAW DFT in VASP 6.6.1, at 0 K with no vibrations. rev-vdW-DF2 relaxed the structures, and r²SCAN+rVV10, optB88-vdW and BEEF-vdW are single points on those. These calculations missed our marks against measured monolayers, as their changes of work function are off by 69 to 87%, mostly too negative, and their energies are unchecked. A second, harder search of 55 random layers found a packing over 0.1 eV lower for 3 of them, by up to 0.3 eV (16%). It moved their changes of work function, which depend strongly on the packing, by about 0.14 eV (12%) on average, and by up to 1.6 eV."], "members": [{"member": "R–COOH → RCOO* + ½ H₂", "rev-vdW-DF2": -1.81, "r²SCAN+rVV10": -1.95, "optB88-vdW": -2.12, "BEEF-vdW": -1.57}, {"member": "R–PO(OH)₂ → RPO₃H* + ½ H₂", "rev-vdW-DF2": -2.34, "r²SCAN+rVV10": -2.5, "optB88-vdW": -2.67, "BEEF-vdW": -1.94}, {"member": "R–SH → RS* + ½ H₂", "note": "Another packing fell 0.27 eV a molecule lower in rev-vdW-DF2, as its C–F bond parted, so this layer may not last.", "rev-vdW-DF2": -2.17, "r²SCAN+rVV10": -2.44, "optB88-vdW": -2.3, "BEEF-vdW": -1.78}], "agreement": {"margin": 0.1, "all methods": {"on_each_member's_sign": {"agree": 3, "disagree": 0}, "on_each_pair's_order": {"agree": 2, "disagree": 0, "too_close_to_tell": 1}}, "r²SCAN+rVV10 against rev-vdW-DF2": {"on_each_member's_sign": {"agree": 3, "disagree": 0}, "on_each_pair's_order": {"agree": 2, "disagree": 0, "too_close_to_tell": 1}, "mean_difference": -0.19, "mean_absolute_difference_as_percent_of_the_mean_size": 9.0, "mean_absolute_difference_in_changes_between_members_as_percent_of_their_mean_size": 24.5}, "optB88-vdW against rev-vdW-DF2": {"on_each_member's_sign": {"agree": 3, "disagree": 0}, "on_each_pair's_order": {"agree": 3, "disagree": 0}, "mean_difference": -0.257, "mean_absolute_difference_as_percent_of_the_mean_size": 12.2, "mean_absolute_difference_in_changes_between_members_as_percent_of_their_mean_size": 37.7}, "BEEF-vdW against rev-vdW-DF2": {"on_each_member's_sign": {"agree": 3, "disagree": 0}, "on_each_pair's_order": {"agree": 3, "disagree": 0}, "mean_difference": 0.343, "mean_absolute_difference_as_percent_of_the_mean_size": 16.3, "mean_absolute_difference_in_changes_between_members_as_percent_of_their_mean_size": 30.2}}}, {"quantity": "the change of work function, in eV", "methods_and_checks": ["Plane-wave PAW DFT in VASP 6.6.1, at 0 K with no vibrations. rev-vdW-DF2 relaxed the structures, and r²SCAN+rVV10, optB88-vdW and BEEF-vdW are single points on those. These calculations missed our marks against measured monolayers, as their changes of work function are off by 69 to 87%, mostly too negative, and their energies are unchecked. A second, harder search of 55 random layers found a packing over 0.1 eV lower for 3 of them, by up to 0.3 eV (16%). It moved their changes of work function, which depend strongly on the packing, by about 0.14 eV (12%) on average, and by up to 1.6 eV."], "members": [{"member": "R–COOH → RCOO* + ½ H₂", "rev-vdW-DF2": 0.16, "r²SCAN+rVV10": 0.07, "optB88-vdW": 0.22, "BEEF-vdW": 0.3}, {"member": "R–PO(OH)₂ → RPO₃H* + ½ H₂", "rev-vdW-DF2": -0.42, "r²SCAN+rVV10": -0.49, "optB88-vdW": -0.38, "BEEF-vdW": -0.25}, {"member": "R–SH → RS* + ½ H₂", "note": "Another packing fell 0.27 eV a molecule lower in rev-vdW-DF2, as its C–F bond parted, so this layer may not last.", "rev-vdW-DF2": 0.33, "r²SCAN+rVV10": 0.26, "optB88-vdW": 0.4, "BEEF-vdW": 0.5}], "agreement": {"margin": 0.3, "all methods": {"on_each_member's_sign": {"agree": 0, "disagree": 0, "too_close_to_tell": 3}, "on_each_pair's_order": {"agree": 2, "disagree": 0, "too_close_to_tell": 1}}, "r²SCAN+rVV10 against rev-vdW-DF2": {"on_each_member's_sign": {"agree": 1, "disagree": 0, "too_close_to_tell": 2}, "on_each_pair's_order": {"agree": 2, "disagree": 0, "too_close_to_tell": 1}, "mean_difference": -0.0767, "mean_absolute_difference_as_percent_of_the_mean_size": 25.3, "mean_absolute_difference_in_changes_between_members_as_percent_of_their_mean_size": 2.7}, "optB88-vdW against rev-vdW-DF2": {"on_each_member's_sign": {"agree": 2, "disagree": 0, "too_close_to_tell": 1}, "on_each_pair's_order": {"agree": 2, "disagree": 0, "too_close_to_tell": 1}, "mean_difference": 0.0567, "mean_absolute_difference_as_percent_of_the_mean_size": 18.7, "mean_absolute_difference_in_changes_between_members_as_percent_of_their_mean_size": 4.0}, "BEEF-vdW against rev-vdW-DF2": {"on_each_member's_sign": {"agree": 1, "disagree": 0, "too_close_to_tell": 2}, "on_each_pair's_order": {"agree": 2, "disagree": 0, "too_close_to_tell": 1}, "mean_difference": 0.16, "mean_absolute_difference_as_percent_of_the_mean_size": 52.7, "mean_absolute_difference_in_changes_between_members_as_percent_of_their_mean_size": 4.0}}}]}